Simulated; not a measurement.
{"series": "Grain boundaries in NiAl (CsCl type): the misorientation of the (113) twin, on other planes through [1-10]", "what_changes": "the plane's inclination to (113)", "about": "These values are gathered from the members' own records, and the series may have further members that aren't given here. A pair of members is compared in the methods that have both. The methods disagree on it if two put it in opposite orders, each by more than any stated margin, and it's otherwise too close to tell if one is within that margin. Signs are counted likewise. A percentage is null where the mean size is within the margin. Agreement between methods doesn't show that they're right.", "quantities": [{"quantity": "the boundary's energy, in J/m²", "methods_and_checks": [{"for": ["0°, Σ11 (113)[1-10] symmetric tilt boundary"], "about": "DFT at 0 K in the DFT code, on the lowest form that a search with potentials found, but for any that was set aside. r²SCAN relaxed it, and PBEsol and RPBE are single points, scaled to their own bulk volumes. The boundary has the crystal's own composition. The parted faces keep the boundary's repeat, or a small multiple of it, with no larger reconstruction, and may keep part of the boundary. A larger repeat or a further search may find a weaker cut. Our energies of conducting compounds' boundaries have no lab check, as we found no usable measurement."}, {"for": ["54.7°, Σ11 (441)/(-2-25)[1-10] asymmetric tilt boundary", "90.0°, Σ11 (332)[1-10] symmetric tilt boundary"], "about": "DFT at 0 K in the DFT code, on the lowest form that a search with potentials found, but for any that was set aside. r²SCAN relaxed it, and PBEsol and RPBE are single points, scaled to their own bulk volumes. The boundary has the crystal's own composition. The parted faces keep the boundary's repeat, with no larger reconstruction, and may keep part of the boundary. A larger repeat or a further search may find a weaker cut. Our energies of conducting compounds' boundaries have no lab check, as we found no usable measurement."}], "members": [{"member": "0°, Σ11 (113)[1-10] symmetric tilt boundary", "r²SCAN": 1.142, "PBEsol": 1.076, "RPBE": 0.952}, {"member": "54.7°, Σ11 (441)/(-2-25)[1-10] asymmetric tilt boundary", "r²SCAN": 1.075, "PBEsol": 0.991, "RPBE": 0.882}, {"member": "90.0°, Σ11 (332)[1-10] symmetric tilt boundary", "r²SCAN": 0.906, "PBEsol": 0.822, "RPBE": 0.74}], "agreement": {"margin": 0.02, "all methods": {"on_each_member's_sign": {"agree": 3, "disagree": 0}, "on_each_pair's_order": {"agree": 3, "disagree": 0}}, "PBEsol against r²SCAN": {"on_each_member's_sign": {"agree": 3, "disagree": 0}, "on_each_pair's_order": {"agree": 3, "disagree": 0}, "mean_difference": -0.078, "mean_absolute_difference_as_percent_of_the_mean_size": 7.5, "mean_absolute_difference_in_changes_between_members_as_percent_of_their_mean_size": 7.6}, "RPBE against r²SCAN": {"on_each_member's_sign": {"agree": 3, "disagree": 0}, "on_each_pair's_order": {"agree": 3, "disagree": 0}, "mean_difference": -0.183, "mean_absolute_difference_as_percent_of_the_mean_size": 17.6, "mean_absolute_difference_in_changes_between_members_as_percent_of_their_mean_size": 11.4}}}, {"quantity": "the work of separation, in J/m²", "methods_and_checks": [{"for": ["0°, Σ11 (113)[1-10] symmetric tilt boundary"], "about": "DFT at 0 K in the DFT code, on the lowest form that a search with potentials found, but for any that was set aside. r²SCAN relaxed it, and PBEsol and RPBE are single points, scaled to their own bulk volumes. The boundary has the crystal's own composition. The parted faces keep the boundary's repeat, or a small multiple of it, with no larger reconstruction, and may keep part of the boundary. A larger repeat or a further search may find a weaker cut. Our energies of conducting compounds' boundaries have no lab check, as we found no usable measurement."}, {"for": ["54.7°, Σ11 (441)/(-2-25)[1-10] asymmetric tilt boundary", "90.0°, Σ11 (332)[1-10] symmetric tilt boundary"], "about": "DFT at 0 K in the DFT code, on the lowest form that a search with potentials found, but for any that was set aside. r²SCAN relaxed it, and PBEsol and RPBE are single points, scaled to their own bulk volumes. The boundary has the crystal's own composition. The parted faces keep the boundary's repeat, with no larger reconstruction, and may keep part of the boundary. A larger repeat or a further search may find a weaker cut. Our energies of conducting compounds' boundaries have no lab check, as we found no usable measurement."}], "members": [{"member": "0°, Σ11 (113)[1-10] symmetric tilt boundary", "r²SCAN": 3.44, "PBEsol": 3.58, "RPBE": 2.79}, {"member": "54.7°, Σ11 (441)/(-2-25)[1-10] asymmetric tilt boundary", "r²SCAN": 3.16, "PBEsol": 3.31, "RPBE": 2.56}, {"member": "90.0°, Σ11 (332)[1-10] symmetric tilt boundary", "r²SCAN": 3.31, "PBEsol": 3.48, "RPBE": 2.7}], "agreement": {"margin": 0.04, "all methods": {"on_each_member's_sign": {"agree": 3, "disagree": 0}, "on_each_pair's_order": {"agree": 3, "disagree": 0}}, "PBEsol against r²SCAN": {"on_each_member's_sign": {"agree": 3, "disagree": 0}, "on_each_pair's_order": {"agree": 3, "disagree": 0}, "mean_difference": 0.153, "mean_absolute_difference_as_percent_of_the_mean_size": 4.6, "mean_absolute_difference_in_changes_between_members_as_percent_of_their_mean_size": 10.7}, "RPBE against r²SCAN": {"on_each_member's_sign": {"agree": 3, "disagree": 0}, "on_each_pair's_order": {"agree": 3, "disagree": 0}, "mean_difference": -0.62, "mean_absolute_difference_as_percent_of_the_mean_size": 18.8, "mean_absolute_difference_in_changes_between_members_as_percent_of_their_mean_size": 17.9}}}, {"quantity": "the excess volume, in Å³/Å²", "methods_and_checks": [{"for": ["0°, Σ11 (113)[1-10] symmetric tilt boundary"], "about": "DFT at 0 K in the DFT code, on the lowest form that a search with potentials found, but for any that was set aside. r²SCAN relaxed it, and PBEsol and RPBE are single points, scaled to their own bulk volumes. The boundary has the crystal's own composition. The parted faces keep the boundary's repeat, or a small multiple of it, with no larger reconstruction, and may keep part of the boundary. A larger repeat or a further search may find a weaker cut. Our energies of conducting compounds' boundaries have no lab check, as we found no usable measurement."}, {"for": ["54.7°, Σ11 (441)/(-2-25)[1-10] asymmetric tilt boundary", "90.0°, Σ11 (332)[1-10] symmetric tilt boundary"], "about": "DFT at 0 K in the DFT code, on the lowest form that a search with potentials found, but for any that was set aside. r²SCAN relaxed it, and PBEsol and RPBE are single points, scaled to their own bulk volumes. The boundary has the crystal's own composition. The parted faces keep the boundary's repeat, with no larger reconstruction, and may keep part of the boundary. A larger repeat or a further search may find a weaker cut. Our energies of conducting compounds' boundaries have no lab check, as we found no usable measurement."}], "members": [{"member": "0°, Σ11 (113)[1-10] symmetric tilt boundary", "r²SCAN": 0.3}, {"member": "54.7°, Σ11 (441)/(-2-25)[1-10] asymmetric tilt boundary", "r²SCAN": 0.36}, {"member": "90.0°, Σ11 (332)[1-10] symmetric tilt boundary", "r²SCAN": 0.32}]}]}